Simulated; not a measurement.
{"series": "Adsorption of the hydrides of group 15 on TiN(111), with a full layer of O in the places of the next N", "what_changes": "the element", "about": "These values are gathered from the members' own records, and the series may have further members that aren't given here. A pair of members is compared in the methods that have both. The methods disagree on it if two put it in opposite orders, each by more than any stated margin, and it's otherwise too close to tell if one is within that margin. Signs are counted likewise. A percentage is null where the mean size is within the margin. Agreement between methods doesn't show that they're right.", "quantities": [{"quantity": "adsorption energy, in eV", "methods_and_checks": ["Plane-wave PAW DFT, with one adsorbate in a periodic slab's cell. A learned potential proposed the poses, r²SCAN+rVV10 relaxed the best, and the other functionals took its lowest structure, which they relaxed again on metals and left as it was elsewhere, so another form may be lower in them. Each value is for the lowest structure found in which the adsorbate stays whole, counted from the clean slab and the free adsorbate, and is negative for binding. A member that reacted in every start, or in effect in its lowest structure, is missing. Reactions weren't searched for and no barrier was calculated, so a member with no remark on a lower product may be only metastable too. Members can also differ in their cell, as each one's coverage shows, and unlike surfaces in their slab's thickness and in how fully they're ended."], "members": [{"member": "NH3", "note": "1.1 per nm²; N bonded to the surface's Ti at 2.21 Å; its class is unchecked against measurements; its own record has a doubt", "r²SCAN+rVV10": -0.7, "rev-vdW-DF2": -0.61, "vdW-DF2": -1.09, "RPBE": -0.47}, {"member": "PH3", "note": "1.1 per nm²; no bond to the surface; its class is unchecked against measurements", "r²SCAN+rVV10": -0.19, "rev-vdW-DF2": -0.18, "vdW-DF2": -0.2}, {"member": "AsH3", "note": "1.1 per nm²; no bond to the surface; its class is unchecked against measurements", "r²SCAN+rVV10": -0.21, "rev-vdW-DF2": -0.18, "vdW-DF2": -0.23}], "agreement": {"margin": 0.05, "all methods": {"on_each_member's_sign": {"agree": 3, "disagree": 0}, "on_each_pair's_order": {"agree": 2, "disagree": 0, "too_close_to_tell": 1}}, "rev-vdW-DF2 against r²SCAN+rVV10": {"on_each_member's_sign": {"agree": 3, "disagree": 0}, "on_each_pair's_order": {"agree": 2, "disagree": 0, "too_close_to_tell": 1}, "mean_difference": 0.0433, "mean_absolute_difference_as_percent_of_the_mean_size": 11.8, "mean_absolute_difference_in_changes_between_members_as_percent_of_their_mean_size": 15.7}, "vdW-DF2 against r²SCAN+rVV10": {"on_each_member's_sign": {"agree": 3, "disagree": 0}, "on_each_pair's_order": {"agree": 2, "disagree": 0, "too_close_to_tell": 1}, "mean_difference": -0.14, "mean_absolute_difference_as_percent_of_the_mean_size": 38.2, "mean_absolute_difference_in_changes_between_members_as_percent_of_their_mean_size": 74.5}}}]}